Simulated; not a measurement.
{"series": "Crystals of B and Zr", "what_changes": "the composition, and with it the structure", "about": "These values are gathered from the members' own records, and the series may have further members that aren't given here. A pair of members is compared in the methods that have both. The methods disagree on it if two put it in opposite orders, each by more than any stated margin, and it's otherwise too close to tell if one is within that margin. Signs are counted likewise. A percentage is null where the mean size is within the margin. Agreement between methods doesn't show that they're right.", "quantities": [{"quantity": "the static energy of formation from the elements, in eV an atom", "methods_and_checks": ["Plane-wave PAW DFT, with no Hubbard U or spin–orbit coupling. rev-vdW-DF2 made the structures, and the other functionals are single points on those. Each energy had a search for lower electronic states, and is extrapolated to no smearing. optB88-vdW is close kin to rev-vdW-DF2, so their agreement shows little, and RPBE has no dispersion, which leaves layered and molecular crystals strained or unbound. B is counted from α-boron. This sort of solid hasn't been checked against measurements here."], "members": [{"member": "ZrB12 in Fm-3m (225)", "rev-vdW-DF2": -0.232, "r²SCAN+rVV10": -0.235, "optB88-vdW": -0.231, "RPBE": -0.214}, {"member": "ZrB2 in P6/mmm (191)", "rev-vdW-DF2": -1.043, "r²SCAN+rVV10": -1.09, "optB88-vdW": -1.007, "RPBE": -0.999}], "agreement": {"margin": 0.01, "all methods": {"on_each_member's_sign": {"agree": 2, "disagree": 0}, "on_each_pair's_order": {"agree": 1, "disagree": 0}}, "r²SCAN+rVV10 against rev-vdW-DF2": {"on_each_member's_sign": {"agree": 2, "disagree": 0}, "on_each_pair's_order": {"agree": 1, "disagree": 0}, "mean_difference": -0.025, "mean_absolute_difference_as_percent_of_the_mean_size": 3.9, "mean_absolute_difference_in_changes_between_members_as_percent_of_their_mean_size": 5.4}, "optB88-vdW against rev-vdW-DF2": {"on_each_member's_sign": {"agree": 2, "disagree": 0}, "on_each_pair's_order": {"agree": 1, "disagree": 0}, "mean_difference": 0.0185, "mean_absolute_difference_as_percent_of_the_mean_size": 2.9, "mean_absolute_difference_in_changes_between_members_as_percent_of_their_mean_size": 4.3}, "RPBE against rev-vdW-DF2": {"on_each_member's_sign": {"agree": 2, "disagree": 0}, "on_each_pair's_order": {"agree": 1, "disagree": 0}, "mean_difference": 0.031, "mean_absolute_difference_as_percent_of_the_mean_size": 4.9, "mean_absolute_difference_in_changes_between_members_as_percent_of_their_mean_size": 3.2}}}]}